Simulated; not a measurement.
{"series": "Reactions of Pt(MeCp)(CH3)3 in the gas: exchange at Pt–MeCp", "what_changes": "the other molecule", "about": "These values are gathered from the members' own records, and the series may have further members that aren't given here. A pair of members is compared in the methods that have both. The methods disagree on it if two put it in opposite orders, each by more than any stated margin, and it's otherwise too close to tell if one is within that margin. Signs are counted likewise. A percentage is null where the mean size is within the margin. Agreement between methods doesn't show that they're right.", "quantities": [{"quantity": "the reaction's enthalpy at 298 K, in kJ/mol", "methods_and_checks": ["Single points in def2-TZVPD in PySCF, on ωB97X-D3(BJ) structures (or in a few cases ωB97X-V's) that the learned potential OrbMol-v2 proposed, with harmonic thermal terms. Each is one reaction of free molecules in the gas, which was listed by rule, and the pair may react faster in another way. Against measurements on small molecules, ωB97M-V missed three of our five marks. Its reaction enthalpies are off by 7 kJ/mol on average (8%) in 27 cases with no transition metal, which passed, and by 20 (24%) in 14 with one, which missed. Its 16 rates of abstraction are off threefold on average, which passed. Its 12 other rates are off twentyfold, and their changes between like cases by 106%, which missed. The worst are its only two of transition metals: Ti(NMe2)4 with NH3 is ten million times too slow, for no known reason, and Fe(CO)4 with H2, which changes spin, 20,000 times too fast. Its 20 activation energies are off by 7 kJ/mol (42%), which missed. In that order CCSD(T), which lacks that Ti case, is off by 6%, 16%, elevenfold, eightfold and 21%. Four more cases have no calculated rate. Nearly all the rates are of silanes and germanes, and none is of Mo, W, Ru, Rh or Ir, nor of an exchange between centres, a silylation, an addition to an oxo or a transfer of O."], "members": [{"member": "Pt(MeCp)(CH3)3 + Al(CH3)3 → Pt(CH3)4 + Al(MeCp)(CH3)2 (MeCp is methylcyclopentadienyl, C6H7)", "ωB97M-V": 132.3, "PW6B95-D3(BJ)": 122.6, "PBE0-D3(BJ)": 123.4, "r²SCAN-D4": 118.1}, {"member": "Pt(MeCp)(CH3)3 + AlCl3 → Pt(CH3)3Cl + Al(MeCp)Cl2 (MeCp is methylcyclopentadienyl, C6H7)", "note": "Its own record has doubts.", "ωB97M-V": 98.9, "PW6B95-D3(BJ)": 84.0, "PBE0-D3(BJ)": 85.5, "r²SCAN-D4": 83.5}, {"member": "Pt(MeCp)(CH3)3 + AlH3 → PtH(CH3)3 + AlH2(MeCp) (MeCp is methylcyclopentadienyl, C6H7)", "note": "Its own record has doubts.", "ωB97M-V": 87.7, "PBE0-D3(BJ)": 76.3, "r²SCAN-D4": 69.8}, {"member": "Pt(MeCp)(CH3)3 + CH3C(O)OH → Pt(CH3C(O)O)(CH3)3 + MeCpH (MeCp is methylcyclopentadienyl, C6H7)", "note": "Its own record has doubts.", "ωB97M-V": 51.9, "PW6B95-D3(BJ)": 52.9, "PBE0-D3(BJ)": 53.3, "r²SCAN-D4": 35.3}, {"member": "Pt(MeCp)(CH3)3 + CH3CH2OH → Pt(CH3CH2O)(CH3)3 + MeCpH (MeCp is methylcyclopentadienyl, C6H7)", "ωB97M-V": 150.4, "PW6B95-D3(BJ)": 146.2, "PBE0-D3(BJ)": 144.5, "r²SCAN-D4": 126.9}, {"member": "Pt(MeCp)(CH3)3 + CH3OH → Pt(CH3O)(CH3)3 + MeCpH (MeCp is methylcyclopentadienyl, C6H7)", "ωB97M-V": 152.0, "PW6B95-D3(BJ)": 147.8, "PBE0-D3(BJ)": 146.1, "r²SCAN-D4": 127.8}, {"member": "Pt(MeCp)(CH3)3 + CH3SH → Pt(CH3S)(CH3)3 + MeCpH (MeCp is methylcyclopentadienyl, C6H7)", "note": "Its own record has doubts.", "ωB97M-V": 90.2, "PW6B95-D3(BJ)": 80.0, "PBE0-D3(BJ)": 74.2, "r²SCAN-D4": 64.3}, {"member": "Pt(MeCp)(CH3)3 + HBr → Pt(CH3)3Br + MeCpH (MeCp is methylcyclopentadienyl, C6H7)", "ωB97M-V": 31.2, "PW6B95-D3(BJ)": 25.2, "PBE0-D3(BJ)": 21.4, "r²SCAN-D4": 15.2}, {"member": "Pt(MeCp)(CH3)3 + HCOOH → Pt(HCOO)(CH3)3 + MeCpH (MeCp is methylcyclopentadienyl, C6H7)", "ωB97M-V": 52.2, "PW6B95-D3(BJ)": 52.8, "PBE0-D3(BJ)": 53.7, "r²SCAN-D4": 35.5}, {"member": "Pt(MeCp)(CH3)3 + HCl → Pt(CH3)3Cl + MeCpH (MeCp is methylcyclopentadienyl, C6H7)", "note": "Its own record has doubts.", "ωB97M-V": 51.3, "PW6B95-D3(BJ)": 46.3, "PBE0-D3(BJ)": 43.1, "r²SCAN-D4": 34.7}, {"member": "Pt(MeCp)(CH3)3 + HI → Pt(CH3)3I + MeCpH (MeCp is methylcyclopentadienyl, C6H7)", "ωB97M-V": 20.5, "PW6B95-D3(BJ)": 12.1, "PBE0-D3(BJ)": 7.5, "r²SCAN-D4": 2.9}, {"member": "Pt(MeCp)(CH3)3 + N2H4 → Pt(NH2NH)(CH3)3 + MeCpH (MeCp is methylcyclopentadienyl, C6H7)", "ωB97M-V": 142.2, "PW6B95-D3(BJ)": 141.0, "PBE0-D3(BJ)": 136.1, "r²SCAN-D4": 121.4}, {"member": "Pt(MeCp)(CH3)3 + PH3 → Pt(CH3)3(PH2) + MeCpH (MeCp is methylcyclopentadienyl, C6H7)", "note": "Its own record has doubts.", "ωB97M-V": 124.5, "PBE0-D3(BJ)": 111.3, "r²SCAN-D4": 107.9}, {"member": "Pt(MeCp)(CH3)3 + SiH4 → Pt(SiH3)(CH3)3 + MeCpH (MeCp is methylcyclopentadienyl, C6H7)", "note": "Its own record has doubts.", "ωB97M-V": 79.5, "PW6B95-D3(BJ)": 76.8, "PBE0-D3(BJ)": 70.4, "r²SCAN-D4": 73.4}], "agreement": {"margin": 4.0, "all methods": {"on_each_member's_sign": {"agree": 13, "disagree": 0, "too_close_to_tell": 1}, "on_each_pair's_order": {"agree": 82, "disagree": 1, "too_close_to_tell": 8}}, "PBE0-D3(BJ) against ωB97M-V": {"on_each_member's_sign": {"agree": 14, "disagree": 0}, "on_each_pair's_order": {"agree": 85, "disagree": 0, "too_close_to_tell": 6}, "mean_difference": -8.43, "mean_absolute_difference_as_percent_of_the_mean_size": 9.8, "mean_absolute_difference_in_changes_between_members_as_percent_of_their_mean_size": 11.1}, "r²SCAN-D4 against ωB97M-V": {"on_each_member's_sign": {"agree": 13, "disagree": 0, "too_close_to_tell": 1}, "on_each_pair's_order": {"agree": 83, "disagree": 1, "too_close_to_tell": 7}, "mean_difference": -17.7, "mean_absolute_difference_as_percent_of_the_mean_size": 19.6, "mean_absolute_difference_in_changes_between_members_as_percent_of_their_mean_size": 10.0}, "PW6B95-D3(BJ) against ωB97M-V": {"on_each_member's_sign": {"agree": 12, "disagree": 0}, "on_each_pair's_order": {"agree": 60, "disagree": 0, "too_close_to_tell": 6}, "mean_difference": -5.41, "mean_absolute_difference_as_percent_of_the_mean_size": 6.5, "mean_absolute_difference_in_changes_between_members_as_percent_of_their_mean_size": 9.9}}}, {"quantity": "the enthalpy of the fastest path's highest saddle over the free reactants at 298 K, in kJ/mol", "methods_and_checks": ["Single points in def2-TZVPD in PySCF, on ωB97X-D3(BJ) structures (or in a few cases ωB97X-V's) that the learned potential OrbMol-v2 proposed, with harmonic thermal terms. Each is one reaction of free molecules in the gas, which was listed by rule, and the pair may react faster in another way. Against measurements on small molecules, ωB97M-V missed three of our five marks. Its reaction enthalpies are off by 7 kJ/mol on average (8%) in 27 cases with no transition metal, which passed, and by 20 (24%) in 14 with one, which missed. Its 16 rates of abstraction are off threefold on average, which passed. Its 12 other rates are off twentyfold, and their changes between like cases by 106%, which missed. The worst are its only two of transition metals: Ti(NMe2)4 with NH3 is ten million times too slow, for no known reason, and Fe(CO)4 with H2, which changes spin, 20,000 times too fast. Its 20 activation energies are off by 7 kJ/mol (42%), which missed. In that order CCSD(T), which lacks that Ti case, is off by 6%, 16%, elevenfold, eightfold and 21%. Four more cases have no calculated rate. Nearly all the rates are of silanes and germanes, and none is of Mo, W, Ru, Rh or Ir, nor of an exchange between centres, a silylation, an addition to an oxo or a transfer of O."], "members": [{"member": "Pt(MeCp)(CH3)3 + AlCl3 → Pt(CH3)3Cl + Al(MeCp)Cl2 (MeCp is methylcyclopentadienyl, C6H7)", "note": "Its own record has doubts.", "ωB97M-V": -23.7, "PW6B95-D3(BJ)": -33.3, "PBE0-D3(BJ)": -32.1, "r²SCAN-D4": -34.7}, {"member": "Pt(MeCp)(CH3)3 + AlH3 → PtH(CH3)3 + AlH2(MeCp) (MeCp is methylcyclopentadienyl, C6H7)", "note": "Its own record has doubts.", "ωB97M-V": 7.5, "PW6B95-D3(BJ)": -4.9, "PBE0-D3(BJ)": -4.1, "r²SCAN-D4": -9.7}, {"member": "Pt(MeCp)(CH3)3 + CH3C(O)OH → Pt(CH3C(O)O)(CH3)3 + MeCpH (MeCp is methylcyclopentadienyl, C6H7)", "note": "Its own record has doubts.", "ωB97M-V": 73.6, "PBE0-D3(BJ)": 59.2, "r²SCAN-D4": 34.1}, {"member": "Pt(MeCp)(CH3)3 + CH3CH2OH → Pt(CH3CH2O)(CH3)3 + MeCpH (MeCp is methylcyclopentadienyl, C6H7)", "ωB97M-V": 86.5, "PW6B95-D3(BJ)": 88.4, "PBE0-D3(BJ)": 74.2, "r²SCAN-D4": 51.7}, {"member": "Pt(MeCp)(CH3)3 + CH3OH → Pt(CH3O)(CH3)3 + MeCpH (MeCp is methylcyclopentadienyl, C6H7)", "ωB97M-V": 86.8, "PW6B95-D3(BJ)": 88.2, "PBE0-D3(BJ)": 74.5, "r²SCAN-D4": 51.9}, {"member": "Pt(MeCp)(CH3)3 + CH3SH → Pt(CH3S)(CH3)3 + MeCpH (MeCp is methylcyclopentadienyl, C6H7)", "note": "Its own record has doubts.", "ωB97M-V": 52.1, "PW6B95-D3(BJ)": 42.4, "PBE0-D3(BJ)": 20.4, "r²SCAN-D4": 8.3}, {"member": "Pt(MeCp)(CH3)3 + HBr → Pt(CH3)3Br + MeCpH (MeCp is methylcyclopentadienyl, C6H7)", "ωB97M-V": 76.0, "PW6B95-D3(BJ)": 65.6, "PBE0-D3(BJ)": 56.1, "r²SCAN-D4": 45.7}, {"member": "Pt(MeCp)(CH3)3 + HCOOH → Pt(HCOO)(CH3)3 + MeCpH (MeCp is methylcyclopentadienyl, C6H7)", "ωB97M-V": 73.8, "PW6B95-D3(BJ)": 74.7, "PBE0-D3(BJ)": 58.4, "r²SCAN-D4": 33.1}, {"member": "Pt(MeCp)(CH3)3 + HCl → Pt(CH3)3Cl + MeCpH (MeCp is methylcyclopentadienyl, C6H7)", "note": "Its own record has doubts.", "ωB97M-V": 73.0, "PW6B95-D3(BJ)": 64.7, "PBE0-D3(BJ)": 57.3, "r²SCAN-D4": 47.1}, {"member": "Pt(MeCp)(CH3)3 + HI → Pt(CH3)3I + MeCpH (MeCp is methylcyclopentadienyl, C6H7)", "ωB97M-V": 67.7, "PW6B95-D3(BJ)": 53.9, "PBE0-D3(BJ)": 40.0, "r²SCAN-D4": 32.7}, {"member": "Pt(MeCp)(CH3)3 + N2H4 → Pt(NH2NH)(CH3)3 + MeCpH (MeCp is methylcyclopentadienyl, C6H7)", "ωB97M-V": 109.5, "PW6B95-D3(BJ)": 108.8, "PBE0-D3(BJ)": 92.6, "r²SCAN-D4": 72.5}, {"member": "Pt(MeCp)(CH3)3 + PH3 → Pt(CH3)3(PH2) + MeCpH (MeCp is methylcyclopentadienyl, C6H7)", "note": "Its own record has doubts.", "ωB97M-V": 99.2, "PW6B95-D3(BJ)": 86.9, "PBE0-D3(BJ)": 60.5, "r²SCAN-D4": 51.6}, {"member": "Pt(MeCp)(CH3)3 + SiH4 → Pt(SiH3)(CH3)3 + MeCpH (MeCp is methylcyclopentadienyl, C6H7)", "note": "Its own record has doubts.", "ωB97M-V": 144.5, "PW6B95-D3(BJ)": 136.1, "PBE0-D3(BJ)": 116.5, "r²SCAN-D4": 112.4}], "agreement": {"margin": 4.0, "all methods": {"on_each_member's_sign": {"agree": 12, "disagree": 1}, "on_each_pair's_order": {"agree": 64, "disagree": 4, "too_close_to_tell": 10}}, "PBE0-D3(BJ) against ωB97M-V": {"on_each_member's_sign": {"agree": 12, "disagree": 1}, "on_each_pair's_order": {"agree": 66, "disagree": 2, "too_close_to_tell": 10}, "mean_difference": -19.5, "mean_absolute_difference_as_percent_of_the_mean_size": 26.0, "mean_absolute_difference_in_changes_between_members_as_percent_of_their_mean_size": 22.5}, "r²SCAN-D4 against ωB97M-V": {"on_each_member's_sign": {"agree": 12, "disagree": 1}, "on_each_pair's_order": {"agree": 67, "disagree": 0, "too_close_to_tell": 11}, "mean_difference": -33.1, "mean_absolute_difference_as_percent_of_the_mean_size": 44.1, "mean_absolute_difference_in_changes_between_members_as_percent_of_their_mean_size": 25.0}, "PW6B95-D3(BJ) against ωB97M-V": {"on_each_member's_sign": {"agree": 11, "disagree": 1}, "on_each_pair's_order": {"agree": 60, "disagree": 0, "too_close_to_tell": 6}, "mean_difference": -6.78, "mean_absolute_difference_as_percent_of_the_mean_size": 10.0, "mean_absolute_difference_in_changes_between_members_as_percent_of_their_mean_size": 13.7}}}]}